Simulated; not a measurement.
{"series": "Local modes of C_S–C_S in bulk 2H-MoS₂, by charge", "what_changes": "the charge", "about": "These values are gathered from the members' own records, and the series may have further members that aren't given here. A pair of members is compared in the methods that have both. The methods disagree on it if two put it in opposite orders, each by more than any stated margin, and it's otherwise too close to tell if one is within that margin. Signs are counted likewise. A percentage is null where the mean size is within the margin. Agreement between methods doesn't show that they're right.", "quantities": [{"quantity": "the harmonic wavenumber of the highest local vibrational mode of the defect's light atoms and their neighbours, in cm⁻¹", "methods_and_checks": ["Plane-wave PAW DFT in VASP, by finite displacements, in cells of 64 to 224 sites. Each method relaxes the defect itself, on one fixed lattice. A mode counts as local only outside the host's phonon bands, so a defect with none may still vibrate faster than one whose mode lies in a gap between them. Another method's value is for the mode that is highest in r²SCAN, though it may not be that method's own highest. It's r²SCAN's value times their ratio, which may be from a smaller cell or fewer k-points. A small v is a vacancy. For modes of heavier atoms, r²SCAN passed a check against 45 measured lines in semiconductors, with none in an oxide. It found no mode for one. Its harmonic values of the rest were 2.0% off on average and 9% at worst, and its changes between defects in one host were 8% off, with the right sign in 269 of the 270 that were over 3%. HSE06 was about 2% off, and PBEsol and RPBE 3 to 4% too low."], "members": [{"member": "-2", "note": "In r²SCAN it lies 50% above the host's phonon bands. The light atom with the largest share is C (47%), which is nearest to C at 1.65 Å and Mo at 2.02 Å.", "r²SCAN": 716.0, "HSE06": 766.0, "PBEsol": 727.0, "RPBE": 686.0}, {"member": "-1", "note": "In r²SCAN it lies 49% above the host's phonon bands. The light atom with the largest share is C (47%), which is nearest to C at 1.68 Å and Mo at 2.03 Å.", "r²SCAN": 710.0, "HSE06": 739.0, "PBEsol": 721.0, "RPBE": 687.0}, {"member": "0", "note": "In r²SCAN it lies 50% above the host's phonon bands. The light atom with the largest share is C (47%), which is nearest to C at 1.71 Å and Mo at 2.02 Å.", "r²SCAN": 712.0, "HSE06": 731.0, "PBEsol": 717.0, "RPBE": 690.0}], "agreement": {"margin": 10.0, "all methods": {"on_each_member's_sign": {"agree": 3, "disagree": 0}, "on_each_pair's_order": {"agree": 0, "disagree": 0, "too_close_to_tell": 3}}, "HSE06 against r²SCAN": {"on_each_member's_sign": {"agree": 3, "disagree": 0}, "on_each_pair's_order": {"agree": 0, "disagree": 0, "too_close_to_tell": 3}, "mean_difference": 32.7, "mean_absolute_difference_as_percent_of_the_mean_size": 4.6, "mean_absolute_difference_in_changes_between_members_as_percent_of_their_mean_size": null}, "PBEsol against r²SCAN": {"on_each_member's_sign": {"agree": 3, "disagree": 0}, "on_each_pair's_order": {"agree": 0, "disagree": 0, "too_close_to_tell": 3}, "mean_difference": 9.0, "mean_absolute_difference_as_percent_of_the_mean_size": 1.3, "mean_absolute_difference_in_changes_between_members_as_percent_of_their_mean_size": null}, "RPBE against r²SCAN": {"on_each_member's_sign": {"agree": 3, "disagree": 0}, "on_each_pair's_order": {"agree": 0, "disagree": 0, "too_close_to_tell": 3}, "mean_difference": -25.0, "mean_absolute_difference_as_percent_of_the_mean_size": 3.5, "mean_absolute_difference_in_changes_between_members_as_percent_of_their_mean_size": null}}}]}